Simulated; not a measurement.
{"film": "amorphous In–Ga oxide (In:Ga = 1:2)", "defect": "an oxygen vacancy", "series": "Oxygen vacancies in amorphous In–Ga oxide (In:Ga = 1:2), from site to site", "method": "Plane-wave PAW DFT in our DFT code, at the one k-point (¼, ¼, ¼) and at the film's own fixed lattice. r²SCAN found the structures, with the middle of a smooth cutoff at 330 eV in the searches and then at 540 eV. HSE06, DD-PBE0 and HISS are single points at those structures, at 510 eV. DD-PBE0 has 1/ε∞ = 0.284 of exact exchange, by the film's calculated ε∞, and HISS is a double range-separated hybrid. An even number of electrons was relaxed without spin, and then tested for a lower magnetic state in r²SCAN, but in the hybrids only at saddles with a narrow gap. \"HSE06, relaxed\" is no single point, but has each structure converged again in HSE06. At each charge DFT relaxed starting structures about the site, and for a full shell that stayed there a learned potential proposed more. The lowest form at the site was taken, which needn't be the lowest in the cell. Where hops were searched, it then settled, step by step, into any lower minimum that it reaches with its electrons kept, either over less than 0.2 eV or, if that minimum is no hop away, by a way no higher than its lowest hop. Values are for the settled form unless they say otherwise. A vacancy lies at that O site of the perfect film which is left over when all O are matched to those by the least movement, so it can move while trapped electrons stay on some of the same metals. An ionised one often settles at another site, and its main level then includes that move. Annealing, which wasn't done, would let an ionised one find lower sites and the glass close up further about it, and so raise its levels. A hop moves an O or H by over 1.5 Å to another site, or changes what an H is bonded to. It keeps any trapped electrons at every minimum and saddle on its way, and in r²SCAN has a barrier back of at least 0.15 eV. Its barrier is r²SCAN's highest saddle over the start, with no zero-point energy or correction for images. Where it has several, those within 0.1 eV of that one were tested too, and some lower ones, as where its prefactor is large. Its rate adds the waiting time over any of them that lengthens the wait by a quarter or more in some method. An untested one may still be the slowest. A rate is along that one way, and counts no time in any minimum but the start. A hop's end may fall further. A single hop may be undone, so these aren't the activation energies of diffusion. Climbing-image nudged elastic bands (NEBs) ran towards the likeliest neighbouring minima. A saddle was sought at each hump, and any that converged was relaxed down both sides, until saddles, or NEBs with no hump, joined the two ends, or a few rounds had run. The lowest hops found are given, with each sort of end in turn. Rates are from harmonic transition-state theory with quantum modes and no thermal expansion, times Skodje and Truhlar's tunnelling factor for a parabolic barrier. A prefactor is one saddle's rate divided by exp(−barrier/kT), so it includes the zero-point energy, which the barrier leaves out. Every method's rate has r²SCAN's prefactor, in which any other mode within 15 cm⁻¹ of zero counts as 15. The modes are the whole cell's, at the lower cutoff. Structures and charges are r²SCAN's. In, Ga and Zn count as bonded to O within 2.65, 2.35 and 2.5 Å, and to H within 2.45, 2.2 and 2.25. A bond to O is broken or made if it passes that by 0.15 Å on both sides. Coordinates are in Å from the O, the vacant site, the H or the middle of two H.", "film's_making": "The film is modelled by 8 cubic, periodic and stoichiometric cells of 180 atoms, with no surface and no hydrogen of their own. A learned potential cooled each from a melt, at 10 K/ps from 1,900 to 700 K, at no pressure. r²SCAN relaxed the cells to zero pressure, though a cube keeps a shear stress of about 1 GPa, and aged them: it put a vacancy (neutral, and +2) or a proton at each O, or a hydride beside each metal atom, relaxed, undid that and relaxed again, and kept any form that was over 0.04 eV lower with no O–O or metal–metal bond. A wider search can still find lower ones. A sputtered or ALD film isn't made so, and its structure may differ.", "known_errors": "At 34 sites r²SCAN's search was repeated with twice the effort and another seed. Of their 50 lowest barriers, 37 stayed within 0.05 eV. The rest moved by a median of 24%, and three several-fold, mostly as the defect began in another form. At the full cutoff and with opposite finite differences, 12 hops' r²SCAN prefactors moved by 0.08 of a decade (root mean square; 20%), but the harmonic approximation itself wasn't tested. Converged again in cells eight times as large, in r²SCAN at the lower cutoff, 61 barriers moved by 0.10 eV (root mean square; 12% of their mean), and most where the defect rearranges the film widely. Nine more had saddles whose filled level lay over r²SCAN's conduction edge or within 0.3 eV of it, and at least four of those ionised. Even with their electrons kept at the defect, the nine fell by 25% on average (17% in HSE06 at those structures), and two by over 75%. At the same structures, 31 r²SCAN barriers differed in VASP by 0.05 eV (root mean square; 6%). Against the RPA at the same structures, 36 barriers of defects with H were on average 12% lower in r²SCAN, and 7 to 8% in HSE06 and DD-PBE0, while HISS's scattered by 12%. For 24 of bare vacancies, the root mean square difference was 5% in HSE06 and DD-PBE0, 10% in r²SCAN and 14% in HISS. ", "lab_check": "We found no measured barrier or rate that is known to be this defect's, so these values are unchecked. Models of films' anneals and transistors' drift that were built on like calculations have missed their tests against measurements.", "cell": {"atoms": "In24 Ga48 O108", "side_Å": 13.11, "film's_density_g/cm³": 5.82}, "site": "cell 7, site 131 (InGa2), an O that was chosen at random, apart from its cell's others", "charges": [{"charge": "+2", "start": {"vacant_O_site_in_the_perfect_film": {"its_metals_(and_how_many_O_each_has)": "Ga at 1.81 Å (4 O), Ga at 1.86 Å (4 O), In at 2.06 Å (6 O)", "Bader_charge_e": -1.32, "electron's_potential_energy_over_the_mean_at_O_eV": -0.14}}, "search": "21 relaxations at neighbouring places, 69 NEBs and 72 saddles", "hops": [{"hop": "the vacancy moves", "saddles_on_the_way": 2, "at_the_highest": "a rearrangement on the way", "film's_change": {"furthest_move": "O by 1.90 Å", "move_over_0.5_Å": "9 O and 3 Ga", "bonds_broken": "2 In–O and 6 Ga–O", "bonds_made": "1 In–O and 3 Ga–O"}, "saddle": {"its_unstable_mode_moves_most": "Ga", "moving_O's_metals": "Ga at 1.87 Å (5 O), In at 2.31 Å (7 O), In at 2.60 Å (6 O)", "atoms_within_3.5_Å_of_the_moving_O_xyz": "O 0.00 0.00 0.00; Ga -1.61 -0.74 0.59; In -0.24 1.68 -1.57; Ga 1.23 -1.06 -1.89; In 1.18 -0.91 2.12; O 1.68 2.08 -0.38; O -2.47 0.46 -1.06; Ga 2.72 0.52 0.04; O -0.75 -1.72 2.11; Ga 0.70 2.48 1.18; O -0.14 -0.08 -2.84; O 1.86 1.09 1.97; O 2.64 -1.23 0.60; O 0.72 -2.67 -1.19; O -0.87 2.96 0.01; O -2.19 -2.24 -0.35; O 2.65 0.14 -1.78; O -0.54 2.16 2.56; O -2.81 0.04 1.94", "imaginary_wavenumber_cm⁻¹": 93}, "end": {"metals_about_the_emptied_site": "In3Ga"}, "end_over_the_start_eV": {"r²SCAN": 0.09, "HSE06": 0.1, "DD-PBE0": 0.1, "HISS": 0.09, "HSE06, relaxed": 0.08}, "barrier_eV": {"r²SCAN": 0.62, "HSE06": 0.73, "DD-PBE0": 0.77, "HISS": 0.91, "HSE06, relaxed": 0.74}, "barrier's_range_across_methods": {"eV": 0.29, "percent_of_their_mean": 39}, "zero-point_change_eV": -0.05, "rates": {"100 °C": {"prefactor_THz": 7.9, "log10_of_the_rate_per_second": {"r²SCAN": 4.6, "HSE06": 3.0, "DD-PBE0": 2.5, "HISS": 0.6, "HSE06, relaxed": 2.8}, "range_in_decades": 3.9}, "250 °C": {"prefactor_THz": 6.5, "log10_of_the_rate_per_second": {"r²SCAN": 6.9, "HSE06": 5.8, "DD-PBE0": 5.4, "HISS": 4.1, "HSE06, relaxed": 5.6}, "range_in_decades": 2.8}, "400 °C": {"prefactor_THz": 5.9, "log10_of_the_rate_per_second": {"r²SCAN": 8.1, "HSE06": 7.3, "DD-PBE0": 7.0, "HISS": 6.0, "HSE06, relaxed": 7.2}, "range_in_decades": 2.2}}}, {"hop": "the vacancy moves", "saddles_on_the_way": 3, "at_the_highest": "a rearrangement on the way", "film's_change": {"furthest_move": "O by 1.52 Å", "move_over_0.5_Å": "8 O, 4 Ga and 3 In", "bonds_broken": "3 In–O and 5 Ga–O", "bonds_made": "5 In–O and 6 Ga–O"}, "saddle": {"its_unstable_mode_moves_most": "Ga", "moving_O's_metals": "Ga at 1.81 Å (4 O), In at 2.03 Å (5 O)", "atoms_within_3.5_Å_of_the_moving_O_xyz": "O 0.00 0.00 0.00; Ga -0.08 -0.56 -1.72; In -0.92 1.57 0.89; O 1.23 -1.85 -1.60; Ga 2.91 0.20 0.27; O 2.47 1.35 -1.08; O -2.78 0.49 1.27; O 0.26 0.71 -3.05; O 0.53 3.00 0.87; O -1.49 -1.59 -2.44; O -2.46 -2.17 0.07; O -0.68 1.09 3.13", "imaginary_wavenumber_cm⁻¹": 121}, "end": {"metals_about_the_emptied_site": "InGa2"}, "end_over_the_start_eV": {"r²SCAN": -0.4, "HSE06": -0.36, "DD-PBE0": -0.36, "HISS": -0.31, "HSE06, relaxed": -0.35}, "barrier_eV": {"r²SCAN": 0.87, "HSE06": 0.89, "DD-PBE0": 0.9, "HISS": 0.95, "HSE06, relaxed": 0.9}, "barrier's_range_across_methods": {"eV": 0.08, "percent_of_their_mean": 9}, "zero-point_change_eV": 0.0, "rates": {"100 °C": {"prefactor_THz": 1.3, "log10_of_the_rate_per_second": {"r²SCAN": 0.4, "HSE06": 0.1, "DD-PBE0": 0.0, "HISS": -0.7, "HSE06, relaxed": 0.0}, "range_in_decades": 1.1}, "250 °C": {"prefactor_THz": 1.4, "log10_of_the_rate_per_second": {"r²SCAN": 3.8, "HSE06": 3.6, "DD-PBE0": 3.5, "HISS": 3.0, "HSE06, relaxed": 3.5}, "range_in_decades": 0.8}, "400 °C": {"prefactor_THz": 1.4, "log10_of_the_rate_per_second": {"r²SCAN": 5.6, "HSE06": 5.5, "DD-PBE0": 5.4, "HISS": 5.0, "HSE06, relaxed": 5.4}, "range_in_decades": 0.6}}}, {"hop": "the vacancy moves", "saddles_on_the_way": 3, "at_the_highest": "a rearrangement on the way", "film's_change": {"furthest_move": "O by 1.87 Å", "move_over_0.5_Å": "5 O and 2 Ga", "bonds_broken": "1 In–O and 4 Ga–O", "bonds_made": "2 In–O and 3 Ga–O"}, "saddle": {"its_unstable_mode_moves_most": "O", "moving_O's_metals": "Ga at 1.87 Å (4 O), In at 2.22 Å (5 O)", "atoms_within_3.5_Å_of_the_moving_O_xyz": "O 0.00 0.00 0.00; Ga 1.82 0.21 -0.39; In -1.45 1.67 0.23; Ga 0.34 -0.08 2.44; Ga -0.66 -0.56 -2.54; O -1.19 1.08 2.33; O 0.68 -1.71 -2.29; O 1.89 1.45 -1.80; O 0.04 3.02 0.11; O 2.65 -1.54 -0.54; O 2.93 1.05 0.86; O 2.01 -1.26 2.19; In 1.08 -3.07 -0.73; O -0.46 -3.26 0.71; O -3.30 0.51 0.45", "imaginary_wavenumber_cm⁻¹": 202}, "end": {"metals_about_the_emptied_site": "InGa2"}, "end_over_the_start_eV": {"r²SCAN": 0.87, "HSE06": 0.95, "DD-PBE0": 0.97, "HISS": 1.03, "HSE06, relaxed": 0.95}, "barrier_eV": {"r²SCAN": 1.3, "HSE06": 1.44, "DD-PBE0": 1.48, "HISS": 1.59, "HSE06, relaxed": 1.45}, "barrier's_range_across_methods": {"eV": 0.28, "percent_of_their_mean": 19}, "zero-point_change_eV": -0.05, "other_saddles_that_slow_it": [{"over_r²SCAN's_highest_eV": {"r²SCAN": -0.1, "HSE06": -0.18, "DD-PBE0": -0.2, "HISS": -0.29}, "imaginary_wavenumber_cm⁻¹": 111, "zero-point_change_eV": -0.02, "prefactor_THz": {"100 °C": 37.0, "250 °C": 38.0, "400 °C": 39.0}}], "rates": {"100 °C": {"prefactor_THz": 83.0, "log10_of_the_rate_per_second": {"r²SCAN": -3.7, "HSE06": -5.6, "DD-PBE0": -6.0, "HISS": -7.5, "HSE06, relaxed": -5.7}, "range_in_decades": 3.8}, "250 °C": {"prefactor_THz": 75.0, "log10_of_the_rate_per_second": {"r²SCAN": 1.2, "HSE06": -0.1, "DD-PBE0": -0.4, "HISS": -1.4, "HSE06, relaxed": -0.1}, "range_in_decades": 2.6}, "400 °C": {"prefactor_THz": 71.0, "log10_of_the_rate_per_second": {"r²SCAN": 4.0, "HSE06": 3.0, "DD-PBE0": 2.8, "HISS": 2.0, "HSE06, relaxed": 3.0}, "range_in_decades": 2.0}}, "notes": ["Its rates count the other saddle given too, while the barrier and the prefactor beside them are those of r²SCAN's highest alone. A height over it is from single points at both saddles, as the search left them, with spin tested only at a narrow gap. Relaxed HSE06 takes HSE06's."]}]}, {"charge": "0", "start": {"vacant_O_site_in_the_perfect_film": {"its_metals_(and_how_many_O_each_has)": "Ga at 1.81 Å (4 O), Ga at 1.86 Å (4 O), In at 2.06 Å (6 O)", "Bader_charge_e": -1.32, "electron's_potential_energy_over_the_mean_at_O_eV": -0.14}, "trapped_electrons": {"of_the_highest_filled_level": "Ga with 3 O has 22% (and gains 0.65 e), In with 4 O has 18% (and gains 0.54 e)", "closest_of_those_metals": "Ga–In at 2.70 Å, against 3.62 in the perfect film"}}, "search": "15 relaxations at neighbouring places, 23 NEBs and 23 saddles", "ionising": "It can give electrons to the conduction band. In r²SCAN the lowest such way found has its top 0.73 eV over the start. That is only an upper bound, and has no rate, since the band lies well over its true edge at this k-point. That way is lower than any hop that was found at this charge, so in r²SCAN it would probably ionise first.", "hops": [{"hop": "the vacancy moves", "saddles_on_the_way": 1, "film's_change": {"furthest_move": "O by 2.84 Å", "move_over_0.5_Å": "1 O, 1 Ga and 1 In", "bonds_broken": "1 In–O and 2 Ga–O", "bonds_made": "1 In–O and 1 Ga–O"}, "saddle": {"its_unstable_mode_moves_most": "O", "moving_O's_metals": "Ga at 1.89 Å (4 O), Ga at 1.93 Å (4 O), Ga at 2.00 Å (4 O)", "atoms_within_3.5_Å_of_the_moving_O_xyz": "O 0.00 0.00 0.00; Ga -1.79 0.61 0.03; Ga 0.04 -1.41 1.31; Ga 1.14 0.54 -1.55; O -0.08 -0.53 -2.48; O -1.25 1.86 1.39; O -0.33 -0.45 2.79; In -0.88 -2.32 -1.42; In 0.75 2.64 0.87; O 2.46 1.11 1.28; O 2.64 -0.53 -1.42; O 1.74 -2.07 1.50; O -2.49 0.87 -1.64", "imaginary_wavenumber_cm⁻¹": 290}, "end": {"trapped_electrons": {"in_a_bond_whose_level_is_mixed_with_r²SCAN's_highest_valence_state,_or_lies_under_it": "Ga with 3 O (and gains 0.71 e), Ga with 3 O (and gains 0.44 e)", "closest_of_those_metals": "Ga–Ga at 2.63 Å, against 3.18 in the perfect film"}, "metals_about_the_emptied_site": "InGa2"}, "end_over_the_start_eV": {"r²SCAN": 0.03, "HSE06": 0.08, "DD-PBE0": 0.09, "HISS": 0.08, "HSE06, relaxed": 0.08}, "barrier_eV": {"r²SCAN": 2.01, "HSE06": 2.28, "DD-PBE0": 2.44, "HISS": 2.8, "HSE06, relaxed": 2.21}, "barrier's_range_across_methods": {"eV": 0.79, "percent_of_their_mean": 34}, "zero-point_change_eV": -0.07, "rates": {"100 °C": {"prefactor_THz": 430.0, "log10_of_the_rate_per_second": {"r²SCAN": -12.6, "HSE06": -16.2, "DD-PBE0": -18.3, "HISS": -23.2, "HSE06, relaxed": -15.3}, "range_in_decades": 10.7}, "250 °C": {"prefactor_THz": 310.0, "log10_of_the_rate_per_second": {"r²SCAN": -4.9, "HSE06": -7.5, "DD-PBE0": -9.0, "HISS": -12.5, "HSE06, relaxed": -6.8}, "range_in_decades": 7.6}, "400 °C": {"prefactor_THz": 270.0, "log10_of_the_rate_per_second": {"r²SCAN": -0.6, "HSE06": -2.7, "DD-PBE0": -3.8, "HISS": -6.6, "HSE06, relaxed": -2.1}, "range_in_decades": 5.9}}, "notes": ["At the saddle, in DD-PBE0 and HISS, two electrons are unpaired, though the structure was found without spin."]}], "notes": ["Its first way out only rearranged the O about it, while its electrons stayed on the same two metals. The search went on past such minima, and counted them as its own site."]}], "note_on_the_runs": "A run of rough relaxations has up to four, with the time of all and the steps of the longest.", "run_times": ["rough r²SCAN relaxations of a search, in our DFT code, 12 runs (179 atoms): 307 to 2,925 s each on 4 vCPUs (AMD EPYC, Intel Xeon).", "rough r²SCAN bands, with their saddles and descents, in our DFT code, 79 runs (179 atoms): 228 to 9,565 s each on 4 vCPUs (AMD EPYC, Intel Xeon).", "rough r²SCAN bands, with their saddles and descents, in our DFT code, 9 runs (179 atoms): 12 to 64 s each on one H100.", "rough r²SCAN bands, with their saddles and descents, in our DFT code, 4 runs (179 atoms): 384 to 1,334 s each on 8 vCPUs (AMD EPYC, Intel Xeon).", "r²SCAN saddle search and single point, in our DFT code, 5 runs (179 atoms): 214 to 621 s each on 8 vCPUs (AMD EPYC, AMD EPYC 9755, Intel Xeon).", "single points in HSE06, DD-PBE0, HISS, with the search for lower states, in our DFT code, 7 runs (179 atoms): 39 to 307 s each on one H100.", "HSE06 saddle search and single point, in our DFT code, 4 runs (179 atoms): 29 to 68 s each on one H100.", "r²SCAN relaxation and single point, in our DFT code, 4 runs (179 atoms): 189 to 346 s each on 8 vCPUs (AMD EPYC, AMD EPYC 9755).", "HSE06 relaxation and single point, in our DFT code, 3 runs (179 atoms): 22 to 27 s each on one H100.", "the whole cell's rough r²SCAN force constants, by finite differences, in our DFT code, 7 runs (179 atoms): 188 to 242 s each on one H100.", "single points in HSE06, DD-PBE0, HISS, with the search for lower states, in our DFT code (179 atoms): 1,391 s on 16 vCPUs (AMD EPYC).", "HSE06 relaxation and single point, in our DFT code (179 atoms): 1,392 s on 16 vCPUs (AMD EPYC 9755).", "the whole cell's rough r²SCAN force constants, by finite differences, in our DFT code (179 atoms): 8,444 s on 16 vCPUs (AMD EPYC 9755).", "single points in r²SCAN, HSE06, DD-PBE0, HISS, with the search for lower states, in our DFT code, 4 runs (179 atoms): 40 to 41 s each on one H100."]}